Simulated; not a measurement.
{"formula": "MgPd3In2", "space_group": "P-3m1", "property": "Bader charges", "method": {"name": "r²SCAN, with Bader's analysis of the density", "program": "our DFT code", "known_error": "In our tests on over 100 crystals, our DFT code's and VASP's mean charges of an element differed by 0.01 e in the median, and by about 0.3 e at most, in perchlorates, where our DFT code's match a calculation with all the electrons."}, "notes": ["Sites are numbered by element in the order of the structure's list, and are given only where an element's atoms differ by 0.05 e or more.", "A Bader charge is not an oxidation state: in a salt it's usually smaller, and in an alloy it also counts how the atoms share the space.", "Our own script averages the atoms' charges, and gives any maximum of the density on a bond between two like atoms of a non-metal or metalloid to those atoms.", "Electrons between the atoms, as in an electride, count as an atom's unless the density has a maximum there."], "caution": "The crystal's structure or ground state is in some doubt; see the notes after the results.", "values": {"mean_charges_e": {"Mg": 1.61, "Pd": -0.88, "In": 0.51}, "charges_of_unlike_sites_e": {"Pd1": -0.81, "Pd2": -0.91}, "mean_basin_volumes_Å3": {"Mg": 5.7, "Pd": 20.7, "In": 16.9}}, "structure": {"cell": {"a": 4.573, "c": 5.596}, "sites": [["Mg", "1a", 0, 0, 0], ["Pd", "1b", 0, 0, 0.5], ["Pd", "2d", "1/3", "2/3", 0.1709], ["In", "2d", "1/3", "2/3", 0.6762]], "relaxed_in": "r²SCAN", "starting_structure": "a guess, made by putting other elements into another crystal's structure, and relaxing or resizing it with learned potentials"}, "ground_state": {"method": "r²SCAN", "program": "our DFT code", "energy_above_hull_meV_per_atom": 0, "magnetic_order": "none"}, "notes_on_the_results": {"notes": ["The remaining notes are on the crystal's structure and ground state.", "Learned potentials relaxed some other structures of this formula and put them higher, and DFT didn't calculate them, so one may still be lower."]}, "run_times": {"this_property": ["Our DFT code, r²SCAN single point with Bader charges (6 atoms, 972 k-points): 19 s on 4 vCPUs (AMD EPYC)."]}}